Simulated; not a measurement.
{"material": "amorphous Si₆₃Sc₃₀Ti₇ oxynitride with 38% N", "family": "silicate, aluminate and oxynitride glasses", "design": {"Al": 0, "Mg": 0, "Sr": 0, "La": 0, "Y": 0, "Sc": 30, "Ta": 0, "Ti": 7, "nitrogen": 38}, "nominal_atomic_percent": {"Si": 24.66, "Sc": 11.74, "Ti": 2.74, "O": 37.73, "N": 23.12}, "method": "One small cell of this glass, which a learned potential quenched from the melt. r²SCAN in the DFT code relaxed the atoms without spin, in a cell whose volume the potential had set, and HSE06 was run on the result. A gap lies between a cell's highest filled and lowest empty levels at Γ, so tail and defect states count. The formation energy is from the elements' crystals and O₂ and N₂ molecules, with no correction. The quench is many orders of magnitude faster than any real melt's, and the glass has no hydrogen or pores, so a deposited film may be denser or lighter. This composition may crystallise, unmix or lose nitrogen when it is really melted.", "check_against_measurements": "None of these values has been checked against measurements.", "atoms_in_the_cell": {"N": 19, "O": 31, "Sc": 9, "Si": 21, "Ti": 2}, "shows_crystalline_order": false, "formation_energy_ev_per_atom": -2.377, "r2scan_gap_ev": 2.785, "hse06_gap_ev": 3.919, "relaxation": {"converged": true, "steps": 10, "energy_change_ev": -0.181, "largest_force_left_ev_per_angstrom": 0.031}, "structure_from_the_learned_potential": {"cubic_cell_side_angstrom": 10.091, "positions_angstrom": {"N": [[9.561, 8.047, 5.583], [8.074, 7.96, 3.202], [5.898, 8.513, 1.126], [1.285, 5.958, 0.934], [5.137, 7.786, 3.812], [4.737, 4.075, 7.68], [2.104, 3.433, 6.999], [8.137, 9.98, 1.465], [9.823, 4.641, 3.019], [9.404, 3.406, 7.617], [9.803, 9.992, 3.992], [6.78, 0.067, 4.605], [0.123, 2.553, 5.386], [0.847, 6.997, 7.89], [10.04, 9.663, 9.568], [0.88, 7.205, 3.4], [0.33, 5.388, 5.676], [2.479, 5.052, 3.69], [8.92, 0.483, 6.772]], "O": [[2.901, 8.734, 7.806], [2.568, 2.242, 3.985], [3.988, 3.32, 2.195], [7.683, 4.153, 4.774], [3.125, 3.072, 9.631], [3.789, 9.793, 2.343], [6.075, 6.029, 5.909], [3.355, 6.272, 8.67], [3.061, 6.793, 6.115], [1.325, 0.89, 1.687], [7.212, 2.252, 6.547], [7.249, 4.613, 2.166], [1.425, 8.43, 1.007], [7.311, 0.018, 9.164], [6.664, 8.338, 6.646], [1.434, 9.987, 6.1], [2.69, 0.278, 9.791], [8.514, 2.35, 3.012], [5.065, 9.673, 8.674], [7.213, 4.02, 9.128], [4.636, 3.992, 4.684], [3.464, 7.195, 1.954], [5.312, 1.142, 0.61], [8.243, 7.253, 0.535], [4.95, 5.179, 0.21], [8.867, 2.035, 9.926], [9.348, 4.57, 0.139], [3.569, 1.378, 7.538], [6.044, 6.459, 8.492], [1.326, 3.368, 1.489], [8.4, 6.431, 7.373]], "Sc": [[2.125, 1.663, 5.881], [6.141, 3.916, 6.036], [3.092, 4.606, 0.877], [7.003, 5.42, 0.413], [4.193, 6.151, 4.735], [6.892, 0.248, 6.995], [3.53, 1.448, 1.412], [0.573, 2.164, 3.132], [0.05, 7.435, 9.722]], "Si": [[6.841, 6.796, 7.119], [2.504, 7.17, 7.567], [8.701, 3.458, 9.156], [8.688, 0.428, 10.02], [3.515, 10.053, 8.414], [5.908, 9.894, 0.008], [4.753, 5.419, 8.688], [8.896, 2.158, 6.487], [0.335, 4.636, 1.382], [0.88, 5.54, 4.045], [7.592, 8.34, 1.591], [9.863, 6.723, 6.621], [4.576, 8.406, 2.326], [1.835, 7.181, 1.966], [0.566, 3.867, 6.499], [3.386, 3.102, 8.029], [8.206, 4.006, 3.288], [1.256, 9.962, 0.458], [3.401, 3.637, 3.684], [9.655, 8.222, 3.868], [9.976, 9.729, 5.78]], "Ti": [[6.685, 8.319, 4.626], [8.084, 0.515, 3.32]]}}, "structure_relaxed_by_dft": {"cubic_cell_side_angstrom": 10.091, "positions_angstrom": {"N": [[9.524, 8.045, 5.574], [8.063, 7.979, 3.193], [5.895, 8.515, 1.141], [1.313, 5.937, 0.924], [5.179, 7.748, 3.815], [4.738, 4.117, 7.656], [2.124, 3.448, 6.948], [8.138, 9.975, 1.47], [9.832, 4.617, 3.013], [9.454, 3.398, 7.625], [9.798, 9.994, 4.003], [6.796, 0.026, 4.616], [0.133, 2.547, 5.378], [0.826, 6.996, 7.889], [10.031, 9.655, 9.582], [0.858, 7.196, 3.377], [0.323, 5.399, 5.669], [2.482, 5.057, 3.726], [8.924, 0.493, 6.779]], "O": [[2.805, 8.782, 7.865], [2.572, 2.231, 3.964], [4.004, 3.328, 2.202], [7.671, 4.191, 4.741], [3.095, 3.135, 9.59], [3.815, 9.784, 2.421], [6.097, 6.043, 5.907], [3.351, 6.313, 8.659], [3.032, 6.881, 6.112], [1.311, 0.852, 1.743], [7.235, 2.286, 6.548], [7.253, 4.562, 2.124], [1.442, 8.421, 0.988], [7.281, 10.065, 9.165], [6.735, 8.346, 6.643], [1.413, 9.996, 6.112], [2.675, 0.337, 9.833], [8.516, 2.328, 3.022], [4.996, 9.628, 8.71], [7.244, 4.042, 9.097], [4.626, 3.97, 4.693], [3.468, 7.19, 1.981], [5.305, 1.126, 0.628], [8.253, 7.234, 0.538], [4.947, 5.189, 0.188], [8.822, 2.017, 9.887], [9.377, 4.54, 0.154], [3.559, 1.397, 7.554], [6.044, 6.49, 8.491], [1.346, 3.347, 1.503], [8.395, 6.402, 7.377]], "Sc": [[2.122, 1.662, 5.865], [6.156, 3.932, 5.998], [3.117, 4.566, 0.862], [6.999, 5.384, 0.407], [4.167, 6.158, 4.779], [6.931, 0.271, 6.872], [3.559, 1.406, 1.487], [0.565, 2.166, 3.132], [0.053, 7.435, 9.738]], "Si": [[6.845, 6.81, 7.124], [2.485, 7.212, 7.578], [8.728, 3.463, 9.154], [8.657, 0.418, 10.012], [3.471, 10.084, 8.445], [5.875, 9.875, 10.087], [4.75, 5.456, 8.671], [8.917, 2.171, 6.503], [0.363, 4.616, 1.384], [0.871, 5.534, 4.038], [7.591, 8.34, 1.575], [9.847, 6.72, 6.614], [4.597, 8.389, 2.353], [1.843, 7.168, 1.957], [0.582, 3.871, 6.474], [3.388, 3.148, 8.0], [8.209, 3.989, 3.274], [1.242, 9.973, 0.484], [3.394, 3.635, 3.685], [9.654, 8.228, 3.857], [9.969, 9.724, 5.782]], "Ti": [[6.729, 8.266, 4.631], [8.075, 0.492, 3.319]]}}, "run_times": ["a learned potential's quench at 7 K/ps in LAMMPS, 4 melts to a run, 4 runs (401 atoms): 3,902 to 4,512 s each on 4 vCPUs (AMD EPYC).", "a learned potential's quench of 6 small cells in LAMMPS (79 atoms): 229 s on 4 vCPUs (AMD EPYC).", "r²SCAN relaxation, 6 runs (79 to 82 atoms): 23 to 116 s each on 16 vCPUs (AMD EPYC, Intel Xeon).", "r²SCAN single point, 6 runs (79 to 82 atoms): 5 to 22 s each on 16 vCPUs (AMD EPYC, Intel Xeon).", "HSE06 single point, 6 runs (79 to 82 atoms): 11 to 42 s each on 16 vCPUs (AMD EPYC, Intel Xeon)."]}